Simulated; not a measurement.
{"title": "Diffusion of Cu through Ta₂N, as an interstitial", "series": ["Cu in conducting nitrides, between the sites", "Guests in Ta₂N, between the sites"], "method": "Plane-wave PAW DFT in our DFT code, in a neutral periodic cell of the ideal crystal, of fixed size, at 0 K, with no zero-point energy or spin–orbit coupling. The learned potential PET-OMat-S 1.0 proposed starting structures, and gives none of the values. r²SCAN relaxed them with quicker settings: a 2×2×2 k-mesh, a smearing of 0.2 eV, coarser grids, larger cores for a host's late metals, and plane waves that fade out around 390 eV. r²SCAN's energies are single points at those structures, on a 6×6×6 mesh (interpolated from a coarser one) with that cutoff at 510 eV and a search for lower electronic and magnetic states, and are extrapolated from a smearing of 0.1 eV to none. PBEsol, RPBE and optB86b-vdW gave single points on the coarse mesh, with spin only where r²SCAN has moments and with those structures stretched to each one's own lattice, and take r²SCAN's correction for the mesh. HSE06 did likewise at r²SCAN's lattice, for r²SCAN's lowest form and highest saddle alone, though a hybrid on so coarse a mesh is unreliable in a conductor. Tantalum has 13 valence electrons.", "search": "The potential found 17 forms and tried 54 paths between them. r²SCAN then made 21 relaxations, screened the saddles that could matter by single points, and made 6 climbing-image elastic bands, from bent starts. No saddle's vibrations were calculated. The search lets the guest push out a host atom that stays near, but adds no other defect to the ideal crystal. This is diffusion through the perfect lattice, while in a real film grain boundaries are often much faster.", "definitions": "The migration barrier is the highest saddle of the lowest path found on which the guest can travel without end, over the defect's lowest form. The highest saddle over the guest's own element is the solution energy plus the barrier. The guest comes from face-centred cubic Cu. A relaxation volume is by how much the defect would swell the crystal at a fixed shape (which the bulk modulus also assumes), and directions are on the conventional cell's three axes.", "known_errors": "Interstitials' barriers in compounds haven't been checked against measurements. In tests, a final mesh 1.6 times as dense moved 9 barriers by 0.01 eV on average (0.4% of their size, and 0.03 eV at most), and 21 vacancies' formation energies by 0.03 eV on average (1.4% of their size, and 0.13 eV at most). Cells of twice the size moved 14 barriers by 0.09 eV on average (3.0% of their size, and 0.39 eV at most), and 12 vacancies' formation energies by 0.07 eV on average (2.3% of their size, and 0.29 eV at most). VASP in our DFT code's place moved 7 barriers by 0.01 eV on average (0.3% of their size, and 0.02 eV at most), and 4 vacancies' formation energies by 0.01 eV on average (0.3% of their size, and 0.02 eV at most). The search can miss a lower path or form. Of 53 routes that a test searched again, twice as hard and with other potentials, 4 ended with a saddle or a resting form over 0.1 eV lower, and 2 with one that much higher, by up to 23% of the barrier. ", "host": {"name": "Ta₂N", "structure": "ε-Fe₂N type, a hexagonal metal with half its octahedral holes filled", "space_group": "P-31m (162)", "r²SCAN lattice constants, Å": [5.29, 5.29, 4.931], "r²SCAN bulk modulus, GPa": 298, "supercell": "108 sites, at least 11.67 Å from their images", "formation energy, eV per atom": {"r²SCAN": -1.03, "PBEsol": -1.06, "RPBE": -0.78, "optB86b-vdW": -1.03}, "r²SCAN mean Bader charges, e": {"Ta": 0.93, "N": -1.86}, "r²SCAN chemical potentials, in eV from the pure elements'": {"Ta-rich": {"Ta": 0.0, "N": -3.09}, "N-rich": {"Ta": -1.54, "N": 0.0}}}, "values": {"migration barrier, eV": {"r²SCAN": 1.88, "PBEsol": 1.81, "RPBE": 1.73, "optB86b-vdW": 1.78, "HSE06": 1.83}, "solution energy, eV": {"r²SCAN": 4.38, "PBEsol": 4.36, "RPBE": 4.39, "optB86b-vdW": 4.21}, "highest saddle over the guest's own element, eV": {"r²SCAN": 6.25, "PBEsol": 6.17, "RPBE": 6.12, "optB86b-vdW": 5.99}, "directions": "That barrier is for travel within the (0 0 1) plane or any equivalent.", "migration barrier in all three dimensions, eV": {"r²SCAN": 3.18, "PBEsol": 3.2, "RPBE": 2.98, "optB86b-vdW": 3.17}, "agreement": "r²SCAN, PBEsol, RPBE and optB86b-vdW put the migration barrier from 1.73 to 1.88 eV, a spread of 8% of r²SCAN's value."}, "rates": {"about": "Each is log₁₀ of a rate in s⁻¹, as ν exp(−E/kT) with that functional's energy. ν is 3.3 THz, the frequency in a sine-shaped well of the limiting hop's r²SCAN height, length and mass. That leaves out the entropy and the number of equivalent hops, which can add two or more decades, and an error of 0.1 eV is 0.75 decades at 400 °C.", "one interstitial's passages over the highest saddle": {"100 °C": {"r²SCAN": -12.8, "PBEsol": -11.9, "RPBE": -10.9, "optB86b-vdW": -11.6}, "400 °C": {"r²SCAN": -1.5, "PBEsol": -1.0, "RPBE": -0.4, "optB86b-vdW": -0.8}, "800 °C": {"r²SCAN": 3.7, "PBEsol": 4.0, "RPBE": 4.4, "optB86b-vdW": 4.1}}}, "the lowest form, in r²SCAN": {"form": "The guest lies off the sites, 2.16 Å from the nearest.", "guest's nearest atoms' distances, Å": {"Ta": [2.35, 2.35, 2.35, 2.36, 2.36, 2.36], "N": [2.55, 2.55, 3.05, 3.05, 3.05, 3.05, 3.05, 3.05]}, "guest's Bader charge, e": -0.99, "guest's Bader volume, Å³": 12.5, "guest's moment, μB": 0.0, "relaxation volume, Å³": 11.3, "atoms around the guest (x y z from it, Å)": "Ta -0.95 1.65 -1.39; Ta 0.95 1.65 1.39; Ta 1.90 0.00 -1.39; Ta -1.90 0.00 1.39; Ta -0.95 -1.65 -1.39; Ta 0.95 -1.65 1.39; N 0.00 0.00 2.55; N 0.00 0.00 -2.55; N -2.64 1.52 0.00; N 0.00 3.05 0.00; N 2.64 1.52 0.00; N -2.64 -1.53 0.00; N 2.64 -1.53 0.00; N 0.00 -3.05 0.00"}, "the highest saddle, in r²SCAN": {"on a hop in which": "the guest moves 3.06 Å", "guest's nearest atoms' distances, Å": {"Ta": [2.17, 2.17, 2.6, 2.6, 2.6, 2.6], "N": [2.71, 2.71]}, "guest's Bader charge, e": -0.88, "guest's Bader volume, Å³": 13.0, "guest's moment, μB": 0.0, "relaxation volume, Å³": 13.5, "atoms around the guest (x y z from it, Å)": "Ta 0.66 -1.14 1.71; Ta -0.66 1.14 -1.72; Ta -2.16 0.77 1.21; Ta 0.42 2.26 1.21; Ta -0.41 -2.26 -1.21; Ta 2.17 -0.77 -1.21; N -1.35 2.35 -0.02; N 1.36 -2.35 0.02; N -1.31 -0.81 2.54; N 1.35 0.73 2.54; N -1.35 -0.74 -2.55; N 1.31 0.80 -2.55; Ta -3.06 -0.75 -1.24; Ta -2.17 -2.28 1.24; Ta 2.17 2.27 -1.24; Ta 3.06 0.74 1.24"}, "path": {"about": "Energies here are r²SCAN's with the quicker settings, over form A, which is the lowest with the final ones. These hops can be repeated without end, and each round advances the guest by 2.65 Å along [1 1 0] on average.", "forms": {"A": {"energy, eV": 0.0, "form": "The guest lies off the sites, 2.16 Å from the nearest."}, "B": {"energy, eV": 0.48, "form": "The guest lies off the sites, 2.14 Å from the nearest."}}, "hops": [{"from": "B", "to": "B", "in which": "the guest moves 3.06 Å", "top, eV": 1.84}]}, "run_times": ["r²SCAN relaxation of the perfect supercell, in our DFT code (108 atoms): 62 s on 16 vCPUs (AMD EPYC).", "r²SCAN single points at the full cutoff, on the fine mesh with a search for lower electronic states, and on the coarse mesh, in our DFT code, 4 runs (108 to 109 atoms): 356 to 585 s each on 32 vCPUs (AMD EPYC).", "single points in PBEsol, RPBE, optB86b-vdW, in our DFT code, 2 runs (108 to 109 atoms): 112 to 409 s each on 8 vCPUs (AMD EPYC).", "relaxations of a reference crystal or molecule in each functional, in our DFT code, 8 runs (1 to 9 atoms): 5 to 60 s each on 8 vCPUs (AMD EPYC).", "a search for forms and paths with the learned potential PET-OMat-S 1.0, which only proposes structures (109 atoms): 1,206 s on 8 vCPUs (AMD EPYC).", "a stretch of the search for the lowest path, which is many r²SCAN relaxations and elastic bands, in our DFT code (109 atoms): 3,370 s on 16 vCPUs (AMD EPYC).", "single points in HSE06, in our DFT code (109 atoms): 61 s on one H100."]}